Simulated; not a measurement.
{"property": "ideal tensile strength", "host": "Ru", "host_structure": "hcp", "load": "tension along [0 0 0 1]", "guest": "S on 1 of 16 Ru sites", "cell": "Ru15S", "series": ["The ideal strength of hcp Ru in tension along [0 0 0 1], with a guest on 1 of 16 Ru sites", "The ideal strength of hcp Ru in tension along [0 0 0 1], by its share of S on Ru sites"], "definition": "The crystal is stretched along [0 0 0 1], which is z, with its atoms and the other five stresses relaxed. The x axis is along [2 -1 -1 0]. The guests form an ordered, neutral superlattice, whether or not so much would dissolve. Its planes of guests can set the peak, so a random solution's strength may be quite different. The ideal strength is the first peak of the true stress against the engineering strain, along a path that keeps the cell's periodicity and the symmetry that the load leaves. It is an upper bound for a crystal with no defects, and real ones usually fail far below it.", "method": "r²SCAN, PBEsol and RPBE each relaxed the crystal and followed its own path, in VASP 6.6.1 (a patched build), in a cell of 16 atoms with 486 k-points and Methfessel–Paxton smearing of 0.2 eV. All values are from plane waves to 600 eV and the PAW datasets Ru_sv_GW and S_h. Stresses were corrected for the basis's Pulay stress. An optimiser of ours relaxed whatever the load's symmetry leaves free, until what was left should change the stress by about 1% or 0.02 GPa, though a point, even the peak, can be some 6% high where the crystal is about to give way. The highest point was then nudged, within that symmetry, and relaxed again more tightly. A fall of under 2% or 0.12 GPa isn't counted as a peak. The peak is the highest calculated point, so its strain can be off by half a step, and its stress can be about 2% low. The runs had no spin, and at the highest stress a start from parallel moments found no lower state. With no load, the cell was also relaxed from a shake, which lowered it by 0.62 eV and was kept. The pure host that it's compared with was followed in the same supercell, with only the symmetry of the guest's site, so that it too can give way by a soft phonon that those allow. The pure host's path, on its own usual k-mesh, was tested near its highest stress, and further back if it was unstable there. The test took the phonons by finite displacements (Phonopy), at the 18 wavevectors of a supercell of 36 atoms with 216 k-points, and long waves in every direction from the elastic constants under that stress. It misses instabilities at other wavevectors, and any that has healed by that strain. Wavevectors are in the conventional cell's reciprocal vectors. There is no spin–orbit coupling, zero-point motion or temperature.", "known_errors": "Values of this sort haven't been checked against measurements. In a sample of cases, a finer k-mesh with less smearing moved most peaks by under 1%, but several metals' by up to 7%. Where a curve pauses, the mesh can also decide whether that pause counts as the first peak, and so change the value severalfold. Single points in a second code, our DFT code, on the same structures gave most peak stresses within 2%, and all over 1 GPa within 6%. A metal's first slope is less certain than its peak. In tests of a metal with a guest, the finer mesh moved changes from the pure host of under 20% by up to 2 percentage points, so a smaller change means little.", "doubts": ["Some of these results are doubtful; see the notes after them."], "peak_stress_GPa": {"r2SCAN": 29.3, "PBEsol": 31.2, "RPBE": 26.5}, "agreement": "The methods span 4.7 GPa, or 16% of their mean size.", "strain_at_the_peak_percent": {"r2SCAN": 9.4, "PBEsol": 9.4, "RPBE": 10.0}, "how_the_path_ends": {"r2SCAN, PBEsol and RPBE": "The stress passes through a smooth peak."}, "earlier_instability": "Whether a distortion that the path forbids sets in earlier wasn't tested. In r²SCAN, in the pure host, the path becomes unstable at about 7.2% strain and 34.7 GPa, which is 65% of its highest stress of 53.2 in its own cell, by a soft phonon at q = (0, 0.333, 0). So the guest's cell may not reach its peak either.", "pure_host_peak_stress_on_the_same_k_points_GPa": {"r2SCAN": 45.5, "PBEsol": 47.7, "RPBE": 39.8}, "change_from_the_pure_host_percent": {"r2SCAN": -35.6, "PBEsol": -34.5, "RPBE": -33.4}, "agreement_on_the_change": "The methods agree on the sign. They span 2.2 percentage points, or 6% of their mean size.", "unstrained_crystal": {"space_group": "Pm (6)", "conventional_cell_to_which_the_indices_refer_as_a_mean_over_the_supercell": {"r2SCAN": {"a_ang": 2.705, "b_ang": 2.72, "c_ang": 4.275, "gamma": 120.02}, "PBEsol": {"a_ang": 2.692, "b_ang": 2.704, "c_ang": 4.258, "gamma": 120.03}, "RPBE": {"a_ang": 2.736, "b_ang": 2.75, "c_ang": 4.328, "gamma": 120.05}}, "volume_that_the_guest_adds_good_to_about_1_r2SCAN_ang3": 2.1, "structure_r2SCAN": {"cell_ang": [[5.411, 0.0, 0.0], [-2.722, 4.71, 0.0], [0.0, 0.0, 8.551]], "atoms_ang": ["Ru 1.303 0.808 3.212", "Ru -0.023 1.613 5.344", "Ru 1.303 0.808 7.475", "Ru -1.300 3.770 1.068", "Ru -0.025 3.173 3.255", "Ru -1.380 3.957 5.344", "Ru -0.025 3.173 7.432", "Ru 2.620 1.645 1.068", "Ru 4.019 0.878 3.225", "Ru 2.676 1.607 5.344", "Ru 4.019 0.878 7.462", "Ru 1.334 3.999 1.068", "Ru 2.669 3.168 3.245", "Ru 1.340 3.988 5.344", "Ru 2.669 3.168 7.442", "S 0.275 0.984 1.068"]}}, "path_r2SCAN": {"columns": ["strain_percent", "stress_GPa", "energy_meV_per_atom", "volume_change_percent", "strain_along_x_percent", "strain_along_y_percent", "the_Ru–S_bond_that_stretches_most_ang"], "rows": ["0.0 | -0.01 | 0.0 | 0.0 | 0.0 | 0.0 | 2.728", "1.0 | 4.34 | 1.8 | 0.5 | -0.2 | -0.3 | 2.778", "2.5 | 10.6 | 11.2 | 1.3 | -0.5 | -0.7 | 2.843", "5.0 | 19.7 | 42.9 | 2.7 | -0.9 | -1.3 | 2.948", "7.5 | 26.7 | 91.1 | 4.3 | -1.2 | -1.8 | 3.047", "8.8 | 28.8 | 119.6 | 4.9 | -1.5 | -2.1 | 3.099", "9.4 | 29.3 | 134.7 | 5.1 | -1.7 | -2.2 | 3.126", "10.0 | 28.9 | 149.5 | 5.3 | -1.9 | -2.4 | 3.154", "12.5 | 24.5 | 189.8 | 5.5 | -3.3 | -3.0 | 3.289"]}, "path_PBEsol_strain_percent_and_stress_GPa": "0.0 0.0; 1.0 4.55; 2.5 11.1; 5.0 20.8; 7.5 28.3; 8.8 30.5; 9.4 31.2; 9.7 31.0; 10.0 28.1; 10.3 27.9; 10.6 28.0; 11.2 27.8; 12.5 27.8", "path_RPBE_strain_percent_and_stress_GPa": "0.0 0.0; 1.0 3.9; 2.5 9.51; 5.0 17.8; 7.5 24.0; 8.8 25.9; 10.0 26.5; 10.6 25.9; 11.2 25.0; 12.5 22.4", "at_the_highest_stress_r2SCAN": {"space_group": "Pm (6)", "stresses_xx_yy_zz_yz_xz_xy_GPa_tension_positive": [-0.07, -0.01, 29.3, 0.0, 0.0, -0.01], "bonds_in_the_cell_with_their_lengths_unstrained_and_here_ang": ["2 Ru–S: 2.73 to 3.13", "2 Ru–Ru: 2.70 to 3.06", "2 Ru–Ru: 2.68 to 2.95", "2 Ru–Ru: 2.68 to 2.91", "2 Ru–Ru: 2.60 to 2.82", "2 Ru–Ru: 2.64 to 2.83", "2 Ru–Ru: 2.62 to 2.80", "40 more sets", "1 Ru–Ru: 2.73 to 2.61", "1 Ru–Ru: 2.76 to 2.61", "1 Ru–S: 2.44 to 2.30"], "structure": {"cell_ang": [[5.32, 0.029, 0.0], [-2.651, 4.59, 0.0], [0.0, 0.0, 9.353]], "atoms_ang": ["Ru 1.266 0.800 3.464", "Ru -0.030 1.559 5.845", "Ru 1.266 0.800 8.225", "Ru -1.171 3.601 1.168", "Ru -0.043 3.115 3.702", "Ru -1.374 3.863 5.845", "Ru -0.043 3.115 7.988", "Ru 2.626 1.600 1.168", "Ru 3.916 0.838 3.712", "Ru 2.598 1.594 5.845", "Ru 3.916 0.838 7.978", "Ru 1.419 4.016 1.168", "Ru 2.627 3.112 3.503", "Ru 1.325 3.874 5.845", "Ru 2.627 3.112 8.187", "S 0.396 1.057 1.168"]}}, "notes_on_the_results": {"doubts": ["The guest's cell distorts with no load, and only one of that distortion's orientations to the load was followed.", "The pure host kept the undistorted site's symmetry, so part of the change may be from a soft phonon that only the guest's cell could take up."]}, "run_times": ["r²SCAN relaxation of the crystal, in VASP, 2 runs (2 atoms): 38 to 491 s each on 16 vCPUs (AMD EPYC).", "r²SCAN relaxations of the crystal with its guest, in VASP (16 atoms): 12,082 s on 32 vCPUs (AMD EPYC).", "r²SCAN relaxations along the path, in VASP, 15 runs (16 atoms): 1,295 to 9,853 s each on 32 vCPUs (AMD EPYC, Intel Xeon).", "r²SCAN relaxations along the path, in VASP (2 atoms): 994 s on 16 vCPUs (AMD EPYC).", "r²SCAN phonons and stiffness of the unstrained crystal, in VASP (36 atoms): 9,406 s on 32 vCPUs (AMD EPYC).", "r²SCAN phonons and stiffness of the strained crystal, in VASP, 4 runs (36 atoms): 5,567 to 13,178 s each on 32 vCPUs (AMD EPYC, Intel Xeon).", "r²SCAN relaxation of the crystal, in VASP (16 atoms): 401 s on 32 vCPUs (Intel Xeon).", "r²SCAN single point at the peak, and a trial of moments, in VASP (16 atoms): 5,098 s on 32 vCPUs (AMD EPYC).", "PBEsol relaxation of the crystal, in VASP, 2 runs (16 atoms): 425 to 3,785 s each on 32 vCPUs (AMD EPYC).", "PBEsol relaxations along the path, in VASP, 16 runs (16 atoms): 1,251 to 7,936 s each on 32 vCPUs (AMD EPYC, Intel Xeon).", "RPBE relaxation of the crystal, in VASP, 2 runs (16 atoms): 313 to 6,014 s each on 32 vCPUs (AMD EPYC, Intel Xeon).", "RPBE relaxations along the path, in VASP, 14 runs (16 atoms): 1,246 to 6,454 s each on 32 vCPUs (AMD EPYC, Intel Xeon)."]}